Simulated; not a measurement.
{"series": "N replaced by 3 Cl (2/3 for each (1×1) cell), on bare (10-10) faces of the class: nitride", "what_changes": "the material, and with it the slab's cell and thickness", "about": "These values are gathered from the members' own records, and the series may have further members that aren't given here. A pair of members is compared in the methods that have both. The methods disagree on it if two put it in opposite orders, each by more than any stated margin, and it's otherwise too close to tell if one is within that margin. Signs are counted likewise. A percentage is null where the mean size is within the margin. Agreement between methods doesn't show that they're right.", "quantities": [{"quantity": "the mean energy of N(surface) + 3 HCl(g) → 3 Cl(surface) + NH₃(g), in eV", "methods_and_checks": ["r²SCAN+rVV10, on the lowest structures that a search on learned potentials and DFT's relaxations found. A mean or a change counts from the starting surface. RPBE, rev-vdW-DF2 and HSE06 are single points on the r²SCAN+rVV10 structures and lattice, and of those only rev-vdW-DF2 has dispersion. The cell keeps the untreated lattice, so a modified layer can be strained. Energies have no zero-point, thermal or spin–orbit terms, and none is a barrier. These values haven't been checked against measurements."], "members": [{"member": "bare AlN(10-10), at 4.3 per nm²", "note": "Back bonds broken in the cell, besides those of the atoms that were exchanged: 2. Added atoms that lie beneath a neighbour: 1. Atoms other than H, N, O, S and halogens that lie over 1.2 Å from the starting places that they best match: 2 Al (up to 5.7 Å; 2 lifted by over 1.5 Å, and at most 2.7). New bonds among the surface's own atoms: 3 Al–N.", "r²SCAN+rVV10": -3.75, "RPBE": -2.54, "rev-vdW-DF2": -3.42, "HSE06": -3.2}, {"member": "bare GaN(10-10), at 4.1 per nm²", "note": "Back bonds broken in the cell, besides those of the atoms that were exchanged: 2. Added atoms that lie beneath a neighbour: 1. Atoms other than H, N, O, S and halogens that lie over 1.2 Å from the starting places that they best match: 2 Ga (up to 6.0 Å; 2 lifted by over 1.5 Å, and at most 2.7). New bonds among the surface's own atoms: 2 Ga–N.", "r²SCAN+rVV10": -3.72, "RPBE": -2.47, "rev-vdW-DF2": -3.35, "HSE06": -3.17}], "agreement": {"margin": 0.03, "all methods": {"on_each_member's_sign": {"agree": 2, "disagree": 0}, "on_each_pair's_order": {"agree": 0, "disagree": 0, "too_close_to_tell": 1}}, "RPBE against r²SCAN+rVV10": {"on_each_member's_sign": {"agree": 2, "disagree": 0}, "on_each_pair's_order": {"agree": 0, "disagree": 0, "too_close_to_tell": 1}, "mean_difference": 1.23, "mean_absolute_difference_as_percent_of_the_mean_size": 32.9, "mean_absolute_difference_in_changes_between_members_as_percent_of_their_mean_size": null}, "rev-vdW-DF2 against r²SCAN+rVV10": {"on_each_member's_sign": {"agree": 2, "disagree": 0}, "on_each_pair's_order": {"agree": 0, "disagree": 0, "too_close_to_tell": 1}, "mean_difference": 0.35, "mean_absolute_difference_as_percent_of_the_mean_size": 9.4, "mean_absolute_difference_in_changes_between_members_as_percent_of_their_mean_size": null}, "HSE06 against r²SCAN+rVV10": {"on_each_member's_sign": {"agree": 2, "disagree": 0}, "on_each_pair's_order": {"agree": 0, "disagree": 0, "too_close_to_tell": 1}, "mean_difference": 0.55, "mean_absolute_difference_as_percent_of_the_mean_size": 14.7, "mean_absolute_difference_in_changes_between_members_as_percent_of_their_mean_size": null}}}, {"quantity": "the rise of the vacuum level over the slab's inside, in eV", "methods_and_checks": ["r²SCAN+rVV10, on the lowest structures that a search on learned potentials and DFT's relaxations found. A mean or a change counts from the starting surface. RPBE, rev-vdW-DF2 and HSE06 are single points on the r²SCAN+rVV10 structures and lattice, and of those only rev-vdW-DF2 has dispersion. The cell keeps the untreated lattice, so a modified layer can be strained. Energies have no zero-point, thermal or spin–orbit terms, and none is a barrier. These values haven't been checked against measurements. A rebuilt layer's shift of levels depends on the structure that its search ended in, which all the methods share. In 76 such layers a second search moved it by a mean 22% (0.24 eV) in r²SCAN+rVV10, and by up to 2 eV, with a change of sign. It moved 78 plain overlayers' shifts by a mean 4%, and seven of those by 0.05 to 0.5 eV."], "members": [{"member": "bare AlN(10-10), at 4.3 per nm²", "r²SCAN+rVV10": 1.99, "RPBE": 1.96, "rev-vdW-DF2": 1.83, "HSE06": 2.13}, {"member": "bare GaN(10-10), at 4.1 per nm²", "r²SCAN+rVV10": 1.57, "RPBE": 1.59, "rev-vdW-DF2": 1.41, "HSE06": 1.74}], "agreement": {"margin": 0.03, "all methods": {"on_each_member's_sign": {"agree": 2, "disagree": 0}, "on_each_pair's_order": {"agree": 1, "disagree": 0}}, "RPBE against r²SCAN+rVV10": {"on_each_member's_sign": {"agree": 2, "disagree": 0}, "on_each_pair's_order": {"agree": 1, "disagree": 0}, "mean_difference": -0.005, "mean_absolute_difference_as_percent_of_the_mean_size": 1.4, "mean_absolute_difference_in_changes_between_members_as_percent_of_their_mean_size": 11.9}, "rev-vdW-DF2 against r²SCAN+rVV10": {"on_each_member's_sign": {"agree": 2, "disagree": 0}, "on_each_pair's_order": {"agree": 1, "disagree": 0}, "mean_difference": -0.16, "mean_absolute_difference_as_percent_of_the_mean_size": 9.0, "mean_absolute_difference_in_changes_between_members_as_percent_of_their_mean_size": 0.0}, "HSE06 against r²SCAN+rVV10": {"on_each_member's_sign": {"agree": 2, "disagree": 0}, "on_each_pair's_order": {"agree": 1, "disagree": 0}, "mean_difference": 0.155, "mean_absolute_difference_as_percent_of_the_mean_size": 8.7, "mean_absolute_difference_in_changes_between_members_as_percent_of_their_mean_size": 7.1}}}]}